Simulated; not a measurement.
{"series": "Thermal ALD from Ni(acac)2 and SiH3N(CH3)2", "what_changes": "the film or its face", "about": "These values are gathered from the members' own records, and the series may have further members that aren't given here. A pair of members is compared in the methods that have both. The methods disagree on it if two put it in opposite orders, each by more than any stated margin, and it's otherwise too close to tell if one is within that margin. Signs are counted likewise. A percentage is null where the mean size is within the margin. Agreement between methods doesn't show that they're right.", "quantities": [{"quantity": "the lowest temperature at which one dose of the precursor by itself leaves a C atom a nm² in broken ligands, in K", "methods_and_checks": ["Our own mean-field simulations of thermal ALD on one face of the film, every 25 °C from 50 to 650 °C, with rate constants from plane-wave DFT: rev-vdW-DF2's structures and vibrations, and each functional's single points. Doses are 10 Pa of the precursor for 2 s and 100 Pa of each co-reactant for 10 s. optB88-vdW is close kin to rev-vdW-DF2, and RPBE has no dispersion, which can give a molecule a false barrier to landing. The model has only the film's own surface and buries free carbon only where a quantity says so, so it can miss the decomposition that ends a real window. It assumes that by-products never return, so that an uphill cycle can run, that a dose of Si or B limits itself, and that just one layer of a compound film can react in a cycle, and mixes freely. It also assumes that H and a co-reactant's own species don't crowd the precursor's, though in DFT's layers they do. Many windows rest on that, so a note gives rev-vdW-DF2's value with shared crowding where it differs. Each cycle has its own list of steps, whose choice can change a carbon-bearing precursor's growth hundreds of times, and decide whether there is any. A full layer can jam, since a step's products need their whole size in it, which can give a false lack of growth. Growth can be very sensitive to those sizes: making one residue 7% smaller cut one cycle's a hundredfold, and giving fragments that differ only in H their own sizes, in place of one, moved some onsets by over 200 K, in several functionals alike. Growth counts as the film's where it's near its composition, the precursor doesn't go on depositing with its residues, and no one foreign solid stays favoured, with over one atom a nm² of its foreign elements on the face, through all the doses (in unlimited growth, the precursor's) of the last cycle, or of most of the last ones where they swing. One usually is after some dose, so a real film may be impure. Growth doesn't count as self-limited where a longer dose of the precursor, or of a co-reactant with Al or Zn, was found to raise the deposit steeply, to several layers. All four functionals put every checked deposition from a halide, a carbonyl or RuO4 too far uphill, by about half of its enthalpy's mean size, so a lack of growth, or etching, may be false even where they agree. This model missed our pass mark against published processes (70% of each outcome right, and temperatures within 50 K, better than guessing their median and 75% in order). So did an earlier version, whose cases guided its changes. It ran at its own doses, on flat faces, and is fitted to no case, but wasn't built blind to any. Growth counted, self-limited or not, at any temperature that the paper tried, unless one foreign solid stayed favoured. The figures are rev-vdW-DF2's. Its new cases are too few for a pass. Of 6 processes that grew the metal, it grew it in 3, but all of those are just old cases with one more dose. In 6 that grew an oxide or a nitride, it grew no metal, but nothing else either. For 7 precursors, its temperatures of decomposition were a mean 219 K from the published ones (42% of the absolute temperature; +162 K with its sign), or 120 K (23%; +40 K) if their carbon can become graphite, against 85 K for guessing their median. Many of the published ones are only upper bounds, and one is disputed. On the old cases, which are no test of the changes, it grew the metal in 19 of the 24 that did (RPBE in 4, and rev-vdW-DF2 in 2 if every adsorbate crowds every other), and wrongly in 3 of the 11 that didn't. It was off by 78 K (16%; +58 K) in 18 lowest reported temperatures of growth, against 47 K for guessing, and by 267 K (50%; +255 K) in 8 of decomposition, or 126 K (24%; +37 K) with graphite, against 86 K. Temperatures outside 50 to 650 °C count as those ends, and without graphite 9 of the 15 precursors didn't decompose below 650 °C. Most of the processes that grew the metal burn the ligands of Ru, Rh or Ir, and none confirms the model's growth from a chloride, or of a silicide or an aluminide. The model also missed our pass mark on published processes for Co, Cu, Ni, Pt, W and four nitrides, with no silicide or aluminide among them. They were listed beforehand, but the model was then changed after runs on closely related cycles, and a few weren't calculated. In rev-vdW-DF2 it grew the metal in 13 of 15 that did (7 if every adsorbate crowds every other, and 4 in RPBE), though two of those were only a Cu precursor's own decomposition. The count stayed at 13 until more of nitrogen's steps were added, which made it 14, but that came after these results had been seen, so the gain is no test. It grew the metal in just 2 of 12 more that had been set aside as poorer tests. It grew a conducting nitride in 2 of 10 that did, and only from 450 °C. Of 28 that gave an oxide, another nitride or nothing, it wrongly grew the conductor in 11 (4 with that crowding), and nothing in 14. With O₂ or O₃ as the only co-reactant, all 12 processes of Co, Cu, Ni and W really gave oxides, but it gave the metal in 7. It was off by a mean 122 K (23% of the absolute temperature; +89 K with its sign) in 11 lowest reported temperatures of growth, most of all on the nitrides, against 79 K for guessing their median. In 11 temperatures of decomposition, many only bounds and none on Cu or Ni, it was off by 264 K (51%; +264 K), or 135 K (26%; +84 K) with graphite, against 66 K. Those figures count as 650 °C the 2 that didn't grow below that, and the 7 that didn't decompose (1 with graphite)."], "members": [{"member": "NiSi(010)", "note": "Perhaps lower in rev-vdW-DF2, r²SCAN+rVV10, optB88-vdW and RPBE. With shared crowding, 398 K. As the precursor lands, a ligand already lets go of much of its hold on the metal, so its binding includes that, and its first barriers aren't those of the whole molecule. Whether a search finds such a form is partly chance, and can make similar precursors' binding differ by over 2 eV. The precursor's carbon has no sink in the model's main runs, so any that stays shuts the face, and limits the growth by assumption. A lack of deposition by the precursor alone, or a window's upper end, is therefore no sign that it's stable. In the other limit, if its carbon can also become graphite with no barrier, which may be too easy, the precursor alone still stops up to 650 °C in rev-vdW-DF2. Other residues, or fragments that don't reach bare C, can still shut the face, so that is no sign of stability either. Near or below the simulated amounts of O*, DFT's layers rebuild the face or react, so their saturation is unsure, and a real face may go on reacting.", "rev-vdW-DF2": 323.0, "r²SCAN+rVV10": 323.0, "optB88-vdW": 323.0, "RPBE": 323.0}, {"member": "NiSi(111)", "note": "None up to 923 K in RPBE. Perhaps lower in rev-vdW-DF2, r²SCAN+rVV10 and optB88-vdW. Any metal from the precursor by itself grows at this compound face's rates, though it would soon cover the face, so such growth may be false. The precursor's carbon has no sink in the model's main runs, so any that stays shuts the face, and limits the growth by assumption. A lack of deposition by the precursor alone, or a window's upper end, is therefore no sign that it's stable. In the other limit, if its carbon can also become graphite with no barrier, which may be too easy, the precursor alone still stops up to 650 °C in rev-vdW-DF2. Other residues, or fragments that don't reach bare C, can still shut the face, so that is no sign of stability either. Near or below the simulated amounts of O*, DFT's layers rebuild the face or react, so their saturation is unsure, and a real face may go on reacting.", "rev-vdW-DF2": 323.0, "r²SCAN+rVV10": 323.0, "optB88-vdW": 323.0}, {"member": "NiSi₂(111)", "note": "None up to 923 K in RPBE. Perhaps lower in rev-vdW-DF2, r²SCAN+rVV10 and optB88-vdW. The precursor's carbon has no sink in the model's main runs, so any that stays shuts the face, and limits the growth by assumption. A lack of deposition by the precursor alone, or a window's upper end, is therefore no sign that it's stable. In the other limit, if its carbon can also become graphite with no barrier, which may be too easy, the precursor alone still stops up to 650 °C in rev-vdW-DF2. Other residues, or fragments that don't reach bare C, can still shut the face, so that is no sign of stability either. Near or below the simulated amounts of O*, DFT's layers rebuild the face or react, so their saturation is unsure, and a real face may go on reacting.", "rev-vdW-DF2": 323.0, "r²SCAN+rVV10": 323.0, "optB88-vdW": 323.0}], "agreement": {"margin": 25.0, "all methods but RPBE": {"on_each_member's_sign": {"agree": 3, "disagree": 0}, "on_each_pair's_order": {"agree": 0, "disagree": 0, "too_close_to_tell": 3}}, "all methods": {"on_each_member's_sign": {"agree": 3, "disagree": 0}, "on_each_pair's_order": {"agree": 0, "disagree": 0, "too_close_to_tell": 3}}, "r²SCAN+rVV10 against rev-vdW-DF2": {"on_each_member's_sign": {"agree": 3, "disagree": 0}, "on_each_pair's_order": {"agree": 0, "disagree": 0, "too_close_to_tell": 3}, "mean_difference": 0.0, "mean_absolute_difference_as_percent_of_the_mean_size": 0.0, "mean_absolute_difference_in_changes_between_members_as_percent_of_their_mean_size": null}, "optB88-vdW against rev-vdW-DF2": {"on_each_member's_sign": {"agree": 3, "disagree": 0}, "on_each_pair's_order": {"agree": 0, "disagree": 0, "too_close_to_tell": 3}, "mean_difference": 0.0, "mean_absolute_difference_as_percent_of_the_mean_size": 0.0, "mean_absolute_difference_in_changes_between_members_as_percent_of_their_mean_size": null}}}, {"quantity": "the width of the film's window of self-limited growth up to 400 °C, in K (25 for each temperature in it)", "methods_and_checks": ["Our own mean-field simulations of thermal ALD on one face of the film, every 25 °C from 50 to 650 °C, with rate constants from plane-wave DFT: rev-vdW-DF2's structures and vibrations, and each functional's single points. Doses are 10 Pa of the precursor for 2 s and 100 Pa of each co-reactant for 10 s. optB88-vdW is close kin to rev-vdW-DF2, and RPBE has no dispersion, which can give a molecule a false barrier to landing. The model has only the film's own surface and buries free carbon only where a quantity says so, so it can miss the decomposition that ends a real window. It assumes that by-products never return, so that an uphill cycle can run, that a dose of Si or B limits itself, and that just one layer of a compound film can react in a cycle, and mixes freely. It also assumes that H and a co-reactant's own species don't crowd the precursor's, though in DFT's layers they do. Many windows rest on that, so a note gives rev-vdW-DF2's value with shared crowding where it differs. Each cycle has its own list of steps, whose choice can change a carbon-bearing precursor's growth hundreds of times, and decide whether there is any. A full layer can jam, since a step's products need their whole size in it, which can give a false lack of growth. Growth can be very sensitive to those sizes: making one residue 7% smaller cut one cycle's a hundredfold, and giving fragments that differ only in H their own sizes, in place of one, moved some onsets by over 200 K, in several functionals alike. Growth counts as the film's where it's near its composition, the precursor doesn't go on depositing with its residues, and no one foreign solid stays favoured, with over one atom a nm² of its foreign elements on the face, through all the doses (in unlimited growth, the precursor's) of the last cycle, or of most of the last ones where they swing. One usually is after some dose, so a real film may be impure. Growth doesn't count as self-limited where a longer dose of the precursor, or of a co-reactant with Al or Zn, was found to raise the deposit steeply, to several layers. All four functionals put every checked deposition from a halide, a carbonyl or RuO4 too far uphill, by about half of its enthalpy's mean size, so a lack of growth, or etching, may be false even where they agree. This model missed our pass mark against published processes (70% of each outcome right, and temperatures within 50 K, better than guessing their median and 75% in order). So did an earlier version, whose cases guided its changes. It ran at its own doses, on flat faces, and is fitted to no case, but wasn't built blind to any. Growth counted, self-limited or not, at any temperature that the paper tried, unless one foreign solid stayed favoured. The figures are rev-vdW-DF2's. Its new cases are too few for a pass. Of 6 processes that grew the metal, it grew it in 3, but all of those are just old cases with one more dose. In 6 that grew an oxide or a nitride, it grew no metal, but nothing else either. For 7 precursors, its temperatures of decomposition were a mean 219 K from the published ones (42% of the absolute temperature; +162 K with its sign), or 120 K (23%; +40 K) if their carbon can become graphite, against 85 K for guessing their median. Many of the published ones are only upper bounds, and one is disputed. On the old cases, which are no test of the changes, it grew the metal in 19 of the 24 that did (RPBE in 4, and rev-vdW-DF2 in 2 if every adsorbate crowds every other), and wrongly in 3 of the 11 that didn't. It was off by 78 K (16%; +58 K) in 18 lowest reported temperatures of growth, against 47 K for guessing, and by 267 K (50%; +255 K) in 8 of decomposition, or 126 K (24%; +37 K) with graphite, against 86 K. Temperatures outside 50 to 650 °C count as those ends, and without graphite 9 of the 15 precursors didn't decompose below 650 °C. Most of the processes that grew the metal burn the ligands of Ru, Rh or Ir, and none confirms the model's growth from a chloride, or of a silicide or an aluminide. The model also missed our pass mark on published processes for Co, Cu, Ni, Pt, W and four nitrides, with no silicide or aluminide among them. They were listed beforehand, but the model was then changed after runs on closely related cycles, and a few weren't calculated. In rev-vdW-DF2 it grew the metal in 13 of 15 that did (7 if every adsorbate crowds every other, and 4 in RPBE), though two of those were only a Cu precursor's own decomposition. The count stayed at 13 until more of nitrogen's steps were added, which made it 14, but that came after these results had been seen, so the gain is no test. It grew the metal in just 2 of 12 more that had been set aside as poorer tests. It grew a conducting nitride in 2 of 10 that did, and only from 450 °C. Of 28 that gave an oxide, another nitride or nothing, it wrongly grew the conductor in 11 (4 with that crowding), and nothing in 14. With O₂ or O₃ as the only co-reactant, all 12 processes of Co, Cu, Ni and W really gave oxides, but it gave the metal in 7. It was off by a mean 122 K (23% of the absolute temperature; +89 K with its sign) in 11 lowest reported temperatures of growth, most of all on the nitrides, against 79 K for guessing their median. In 11 temperatures of decomposition, many only bounds and none on Cu or Ni, it was off by 264 K (51%; +264 K), or 135 K (26%; +84 K) with graphite, against 66 K. Those figures count as 650 °C the 2 that didn't grow below that, and the 7 that didn't decompose (1 with graphite)."], "members": [{"member": "NiSi(010)", "note": "As the precursor lands, a ligand already lets go of much of its hold on the metal, so its binding includes that, and its first barriers aren't those of the whole molecule. Whether a search finds such a form is partly chance, and can make similar precursors' binding differ by over 2 eV. The precursor's carbon has no sink in the model's main runs, so any that stays shuts the face, and limits the growth by assumption. A lack of deposition by the precursor alone, or a window's upper end, is therefore no sign that it's stable. In the other limit, if its carbon can also become graphite with no barrier, which may be too easy, the precursor alone still stops up to 650 °C in rev-vdW-DF2. Other residues, or fragments that don't reach bare C, can still shut the face, so that is no sign of stability either. Near or below the simulated amounts of O*, DFT's layers rebuild the face or react, so their saturation is unsure, and a real face may go on reacting.", "rev-vdW-DF2": 0.0, "r²SCAN+rVV10": 0.0, "optB88-vdW": 0.0, "RPBE": 0.0}, {"member": "NiSi(111)", "note": "Any metal from the precursor by itself grows at this compound face's rates, though it would soon cover the face, so such growth may be false. The precursor's carbon has no sink in the model's main runs, so any that stays shuts the face, and limits the growth by assumption. A lack of deposition by the precursor alone, or a window's upper end, is therefore no sign that it's stable. In the other limit, if its carbon can also become graphite with no barrier, which may be too easy, the precursor alone still stops up to 650 °C in rev-vdW-DF2. Other residues, or fragments that don't reach bare C, can still shut the face, so that is no sign of stability either. Near or below the simulated amounts of O*, DFT's layers rebuild the face or react, so their saturation is unsure, and a real face may go on reacting.", "rev-vdW-DF2": 0.0, "r²SCAN+rVV10": 0.0, "optB88-vdW": 0.0, "RPBE": 0.0}, {"member": "NiSi₂(111)", "note": "The precursor's carbon has no sink in the model's main runs, so any that stays shuts the face, and limits the growth by assumption. A lack of deposition by the precursor alone, or a window's upper end, is therefore no sign that it's stable. In the other limit, if its carbon can also become graphite with no barrier, which may be too easy, the precursor alone still stops up to 650 °C in rev-vdW-DF2. Other residues, or fragments that don't reach bare C, can still shut the face, so that is no sign of stability either. Near or below the simulated amounts of O*, DFT's layers rebuild the face or react, so their saturation is unsure, and a real face may go on reacting.", "rev-vdW-DF2": 0.0, "r²SCAN+rVV10": 0.0, "optB88-vdW": 0.0, "RPBE": 0.0}], "agreement": {"margin": 25.0, "all methods but RPBE": {"on_each_member's_sign": {"agree": 0, "disagree": 0, "too_close_to_tell": 3}, "on_each_pair's_order": {"agree": 0, "disagree": 0, "too_close_to_tell": 3}}, "all methods": {"on_each_member's_sign": {"agree": 0, "disagree": 0, "too_close_to_tell": 3}, "on_each_pair's_order": {"agree": 0, "disagree": 0, "too_close_to_tell": 3}}, "r²SCAN+rVV10 against rev-vdW-DF2": {"on_each_member's_sign": {"agree": 0, "disagree": 0, "too_close_to_tell": 3}, "on_each_pair's_order": {"agree": 0, "disagree": 0, "too_close_to_tell": 3}, "mean_difference": 0.0, "mean_absolute_difference_as_percent_of_the_mean_size": null, "mean_absolute_difference_in_changes_between_members_as_percent_of_their_mean_size": null}, "optB88-vdW against rev-vdW-DF2": {"on_each_member's_sign": {"agree": 0, "disagree": 0, "too_close_to_tell": 3}, "on_each_pair's_order": {"agree": 0, "disagree": 0, "too_close_to_tell": 3}, "mean_difference": 0.0, "mean_absolute_difference_as_percent_of_the_mean_size": null, "mean_absolute_difference_in_changes_between_members_as_percent_of_their_mean_size": null}, "RPBE against rev-vdW-DF2": {"on_each_member's_sign": {"agree": 0, "disagree": 0, "too_close_to_tell": 3}, "on_each_pair's_order": {"agree": 0, "disagree": 0, "too_close_to_tell": 3}, "mean_difference": 0.0, "mean_absolute_difference_as_percent_of_the_mean_size": null, "mean_absolute_difference_in_changes_between_members_as_percent_of_their_mean_size": null}}}]}